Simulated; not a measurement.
{"material": "P4₁2₁2 TeO₂(101) on I4₁/amd ZrSiO₄(110)", "family": "junctions of semiconductors and insulators", "design": {"substrate": "ZrSiO4", "film": "TeO2", "fit": 1}, "method": "One abrupt interface between two stoichiometric slabs in vacuum, at 0 K, with the film strained to the substrate. Indices are on the axes of each space group's standard setting. Each crystal was relaxed beforehand in r²SCAN+rVV10 in VASP. The learned potential PET-MAD ranked its faces and endings, and with D3 chose the arrangement, and but for magnetic metals and some other magnets set the film's thinning and inner displacements and each slab's far face, which DFT holds as they are. r²SCAN+rVV10 in our DFT code (PAW, 480 eV, dipole correction) relaxed up to 6 Å on each side of the interface, and the same atoms of each slab alone, for up to three pairs of endings. The values are those of the pair with the highest work of separation less the cost of its two cuts, which is the potential's less what the bare slabs gain in DFT. Band edges are those of the unstrained bulk crystals in HSE06, plus any spin–orbit shift from r²SCAN in VASP, lined up by the atoms' potentials in each slab's middle, and followed to the interface along any field there.", "check_against_measurements": {"summary": "The valence offsets were compared with published measurements on 103 pairs, whatever face was measured, and the conduction offsets on 40, many of them derived from measured gaps. They were 0.91 and 0.93 eV off (root mean square). Half of the valence offsets were within 0.38 eV, but 19 missed by over 1 eV, and the worst by 3.9 eV. Sorted afterwards, those with a face that is said to be made neutral by a partly filled plane, or with a warning of a field, did no better than predicting no change, and those with a gap of over 6 eV were about 1.2 eV off. The work and the dipole are unchecked. About a fifth of the library was added after this comparison: most of its magnets, ordered alloys and semimetals, every crystal of over 24 atoms, and those with Pr, Nd or a noble gas.", "properties": {"valence offset": {"bar": "missed, with a mean error in a change of 0.92 eV, against a bar of 0.35 and 1.76 for predicting no change", "least_change_taken_as_resolved": "0.95 eV"}, "conduction offset": {"bar": "missed, with a mean error in a change of 0.70 eV, against a bar of 0.35 and 1.42 for predicting no change", "least_change_taken_as_resolved": "0.95 eV"}}}, "warnings": ["Nothing tests whether the two crystals would react, or whether this interface could be grown. Other faces, endings or oxygen contents can give very different values."], "caution": "Some of these results are doubtful; see the notes after them.", "substrate": {"formula": "ZrSiO4", "space_group": "I4_1/amd", "lattice_lengths_A": [6.605, 6.605, 5.99], "face": "(110)", "cells_in_the_ending": 1, "outer_planes_before_relaxing": "O₂, ZrSi at 0.9 Å, O₂ at 1.7 Å, O₂ at 2.3 Å", "hse06_gap_eV": 6.49, "r2scan_rvv10_gap_without_spin_orbit_coupling_eV": 5.27, "spin_orbit_coupling_included": true, "bare_ionisation_energy_eV": 9.27, "bare_electron_affinity_eV": 2.78}, "film": {"formula": "TeO2", "space_group": "P4_12_12", "lattice_lengths_A": [4.776, 4.776, 7.6], "face": "(101)", "cells_in_the_ending": 1, "outer_planes_before_relaxing": "TeO₂, TeO at 0.9 Å, O at 1.2 Å, TeO at 1.7 Å", "note": "The lattice lengths are the unstrained crystal's, and the bare levels the strained film's.", "hse06_gap_eV": 4.13, "r2scan_rvv10_gap_without_spin_orbit_coupling_eV": 3.46, "spin_orbit_coupling_included": true, "bare_ionisation_energy_eV": 7.03, "bare_electron_affinity_eV": 2.91}, "fit": "2 cells of TeO₂(101) on 3 of ZrSiO₄(110), with [010] along [1-10], in 83.9 Å² and 264 atoms; the film is strained by +0.1% and −2.2% in the plane and +1.4% along its normal", "values": {"valence_offset_eV": 1.44, "conduction_offset_eV": -0.92, "work_of_separation_J_per_m2": 0.78, "shortest_distance_across_A": 2.09, "interface_dipole_eV": -0.79, "alignment": "straddling (type I), with the lower conduction edge in TeO₂ and the higher valence edge in TeO₂"}, "standard_errors": {}, "definitions": {"valence_offset_eV": "The film's valence edge less the substrate's.", "conduction_offset_eV": "The film's conduction edge less the substrate's.", "work_of_separation_J_per_m2": "The energy to part the interface into two relaxed slabs, with the film still strained.", "shortest_distance_across_A": "The shortest distance between an atom of the substrate and one of the film.", "interface_dipole_eV": "How far joining raises the film's levels against the substrate's, from where a common vacuum level puts them."}, "search": ["the learned potential PET-MAD, with D3's dispersion, relaxed 32 placings, and has a work of separation of 0.86 J/m² for this one", "ZrSiO₄ ends, before relaxing and in one cell of its face, in O₂, ZrSi at 0.9 Å, O₂ at 1.7 Å, O₂ at 2.3 Å", "TeO₂ ends, before relaxing and in one cell of its face, in TeO₂, TeO at 0.9 Å, O at 1.2 Å, TeO at 1.7 Å", "TeO₂ is chiral, and the search may have laid it in either hand"], "other_endings": [], "bonding": "shortest distance across 2.09 Å (O–Zr, the film's atom first); contacts within 1.17 times their covalent radii and 0.7 Å of both atoms' shortest: O–Zr 6.0 per nm² at 2.09–2.62 Å, Te–O 4.8 per nm² at 2.16–2.36 Å", "structure": {"cell_A": [[-7.864, 5.042, 0.0], [-0.918, -10.084, 0.0], [0.0, 0.0, 53.76]], "symbols": "O O Zr Si O O O O Zr Si O O O O Zr Si O O O O Zr Si O O O O Zr Si O O O O Zr Si O O O O Zr Si O O O O Zr Si O O O O Zr Si O O O O Zr Si O O O O Zr Si O O O O Zr Si O O O O Zr Si O O O O Zr Si O O O O Zr Si O O O O Zr Si O O O O Zr Si O O O O Zr Si O O O O Zr Si O O O O Zr Si O O O O Zr Si O O O O Zr Si O O O O Zr Si O O O O Zr Si O O Te O O O Te O O Te O O O Te Te O O O Te O O Te O O O Te Te O O O Te O O Te O O O Te Te O O O Te O O Te O O O Te Te O O O Te O O Te O O O Te Te O O O Te O O Te O O O Te Te O O O Te O O Te O O O Te Te O O O Te O O Te O O O Te Te O O O Te O O Te O O O Te Te O O O Te O O Te O O O Te", "substrate_atoms": 144, "positions_from_the_learned_potential_A": [[-6.9, 1.09, 7.43], [-4.18, -1.1, 7.42], [-2.78, -0.0, 8.46], [-4.39, -2.52, 8.22], [-8.06, 2.24, 9.16], [-3.05, -2.23, 9.18], [-1.91, -4.62, 9.86], [-1.33, -0.41, 9.87], [-1.62, -2.52, 10.69], [-5.55, 0.0, 10.72], [-3.37, -3.68, 11.58], [-7.72, 3.68, 11.57], [-2.63, -1.37, 12.17], [-0.6, -3.68, 12.17], [-4.39, -2.52, 13.04], [-2.77, -0.0, 13.04], [-4.08, -0.44, 13.9], [-7.02, 0.44, 13.9], [-0.31, -2.08, 14.51], [-2.92, -2.96, 14.51], [-5.55, -0.0, 15.37], [-1.62, -2.52, 15.37], [-1.76, -1.15, 16.24], [-1.47, -3.89, 16.24], [-6.56, 1.15, 16.85], [-4.54, -1.15, 16.85], [-0.46, -5.04, 17.71], [-4.39, -2.52, 17.71], [-8.01, 2.08, 18.57], [-3.09, -2.08, 18.57], [-1.93, -4.6, 19.18], [-1.3, -0.44, 19.18], [-1.62, -2.52, 20.05], [-5.55, -0.0, 20.05], [-3.37, -3.68, 20.92], [-7.71, 3.68, 20.91], [-2.63, -1.36, 21.53], [-0.62, -3.65, 21.54], [-4.38, -2.52, 22.4], [-2.8, -0.0, 22.4], [-4.13, -0.44, 23.23], [-7.04, 0.46, 23.22], [-0.23, -2.12, 23.89], [-2.9, -2.92, 23.88], [-3.29, -5.09, 24.79], [-1.57, -2.56, 24.72], [-1.6, -1.24, 25.65], [-1.49, -3.97, 25.52], [-2.27, -8.99, 7.43], [-6.5, 3.94, 7.42], [-6.01, -5.04, 8.46], [-6.71, 2.52, 8.22], [-3.43, -7.85, 9.16], [-5.36, 2.82, 9.18], [-4.23, 0.42, 9.86], [-4.56, -5.46, 9.87], [-4.85, -7.56, 10.69], [-0.0, 0.0, 10.72], [-5.68, 1.36, 11.58], [-3.09, -6.41, 11.57], [-5.87, -6.41, 12.17], [-2.91, 1.36, 12.17], [-6.71, 2.52, 13.04], [-6.01, -5.04, 13.04], [-7.31, -5.48, 13.9], [-1.47, 0.44, 13.9], [-3.55, -7.12, 14.51], [-5.24, 2.08, 14.51], [-7.86, 5.04, 15.37], [-3.93, 2.52, 15.37], [-5.0, -6.2, 16.24], [-3.79, 1.15, 16.24], [-1.93, -8.93, 16.85], [-6.85, 3.89, 16.85], [-2.77, -0.0, 17.71], [-6.71, 2.52, 17.71], [-3.38, -8.0, 18.57], [-5.4, 2.96, 18.57], [-4.24, 0.44, 19.18], [-4.54, -5.48, 19.18], [-3.93, 2.52, 20.05], [-7.86, 5.04, 20.05], [-5.69, 1.37, 20.91], [-3.09, -6.41, 20.9], [-5.84, -6.41, 21.52], [-2.92, 1.37, 21.53], [-6.68, 2.53, 22.36], [-5.98, -5.05, 22.39], [-7.29, -5.51, 23.22], [-1.48, 0.41, 23.26], [-3.52, -7.18, 23.9], [-5.21, 2.05, 23.89], [-5.67, 0.06, 24.67], [-3.87, 2.37, 24.78], [-4.87, -6.46, 25.78], [-3.74, 0.88, 25.49], [-4.59, -3.95, 7.43], [-1.87, -6.15, 7.42], [-0.46, -5.04, 8.46], [-2.08, -7.56, 8.22], [-5.74, -2.81, 9.16], [-0.73, -7.27, 9.18], [-7.46, -4.62, 9.86], [-6.88, -0.41, 9.87], [-7.17, -2.52, 10.69], [-3.23, -5.04, 10.72], [-1.05, -8.72, 11.58], [-5.41, -1.36, 11.57], [-8.18, -1.37, 12.17], [-6.15, -3.68, 12.17], [-2.08, -7.56, 13.04], [-8.32, -0.0, 13.04], [-1.76, -5.48, 13.9], [-4.7, -4.6, 13.9], [-5.86, -2.08, 14.51], [-8.47, -2.96, 14.51], [-3.23, -5.04, 15.37], [-7.16, -2.52, 15.37], [-7.31, -1.15, 16.24], [-7.02, -3.89, 16.24], [-4.24, -3.89, 16.85], [-2.22, -6.2, 16.85], [-6.01, -5.04, 17.71], [-2.08, -7.56, 17.71], [-5.7, -2.96, 18.57], [-0.77, -7.12, 18.57], [-7.48, -4.6, 19.18], [-6.85, -0.44, 19.18], [-7.16, -2.52, 20.05], [-3.23, -5.04, 20.05], [-1.06, -8.72, 20.91], [-5.41, -1.37, 20.91], [-8.2, -1.34, 21.5], [-6.14, -3.67, 21.56], [-2.09, -7.56, 22.37], [-0.51, -5.04, 22.38], [-1.79, -5.48, 23.26], [-4.7, -4.63, 23.3], [-5.79, -2.07, 23.93], [-8.45, -2.94, 23.75], [-8.76, -5.04, 24.66], [-7.18, -2.52, 24.69], [-7.33, -1.1, 25.46], [-7.14, -3.91, 25.5], [-3.67, -5.3, 46.21], [-8.08, -4.91, 46.07], [-7.42, -0.85, 46.34], [-5.74, 1.31, 45.84], [-7.57, 1.02, 45.48], [-5.24, -5.2, 45.16], [-6.38, -2.73, 44.68], [-0.32, -0.43, 44.6], [-7.63, 2.81, 44.32], [-7.29, -5.18, 43.4], [-7.53, 0.22, 43.76], [-5.76, -4.12, 43.44], [-6.05, -0.28, 42.25], [-6.81, -2.88, 42.06], [-5.57, 1.53, 42.08], [-5.46, -6.11, 41.57], [-6.31, 3.34, 41.23], [-7.56, -0.37, 41.09], [-0.9, -3.02, 40.54], [-7.7, -3.16, 40.4], [-7.55, -5.01, 40.08], [-5.8, -3.08, 39.52], [-6.15, 2.51, 39.54], [-8.26, 0.62, 39.38], [-4.69, 1.88, 38.15], [-1.54, -3.33, 37.97], [-5.1, -6.4, 37.97], [-4.1, -4.0, 37.46], [-5.85, -4.6, 37.13], [-6.18, 1.77, 36.99], [-7.39, 4.16, 36.44], [-2.39, -3.53, 36.3], [-6.18, -2.87, 35.98], [-0.49, -3.46, 35.42], [-5.7, -5.43, 35.44], [-6.89, 2.76, 35.28], [-4.24, -6.06, 34.05], [-0.17, -1.19, 33.87], [-3.72, -4.26, 33.87], [-6.65, 0.67, 33.36], [-0.55, -4.98, 33.03], [-5.73, -6.18, 32.89], [-6.93, -3.78, 32.34], [-1.0, -1.34, 32.13], [-0.83, -3.24, 31.91], [-6.97, 3.73, 31.24], [-4.33, -3.38, 31.4], [-6.41, -5.18, 31.16], [-6.82, -1.22, 29.79], [-7.29, -4.17, 29.58], [-6.49, 0.54, 29.32], [-5.18, 3.04, 28.72], [-6.77, 2.42, 27.89], [-4.32, -3.78, 29.01], [-1.88, -3.94, 28.25], [-8.06, -4.07, 27.83], [-6.88, 4.22, 26.93], [-4.31, -3.93, 26.2], [-6.24, 1.44, 26.38], [-4.08, -2.61, 27.52], [-7.6, -2.78, 46.21], [-4.15, -7.43, 46.07], [-3.49, -3.37, 46.34], [-1.81, -1.21, 45.84], [-3.64, -1.5, 45.48], [-1.31, -7.72, 45.16], [-2.45, -5.25, 44.68], [-4.26, 2.09, 44.6], [-3.7, 0.29, 44.32], [-3.36, -7.7, 43.4], [-3.6, -2.31, 43.76], [-1.83, -6.64, 43.44], [-2.12, -2.8, 42.25], [-2.88, -5.4, 42.06], [-1.63, -0.99, 42.08], [-1.53, -8.63, 41.57], [-2.38, 0.82, 41.23], [-3.63, -2.89, 41.09], [-4.83, -0.5, 40.54], [-3.76, -5.68, 40.4], [-3.62, -7.53, 40.08], [-1.87, -5.6, 39.52], [-2.22, -0.01, 39.54], [-4.33, -1.9, 39.38], [-0.76, -0.64, 38.15], [-5.48, -0.81, 37.97], [-1.17, -8.92, 37.97], [-8.03, -1.48, 37.46], [-1.92, -7.12, 37.13], [-2.25, -0.75, 36.99], [-3.45, 1.64, 36.44], [-6.32, -1.01, 36.3], [-2.24, -5.39, 35.98], [-4.43, -0.94, 35.42], [-1.77, -7.95, 35.44], [-2.96, 0.24, 35.28], [-8.17, -3.54, 34.05], [-4.1, 1.33, 33.87], [-7.66, -1.74, 33.87], [-2.72, -1.85, 33.36], [-4.48, -2.46, 33.03], [-1.8, -8.7, 32.89], [-3.0, -6.3, 32.34], [-4.94, 1.12, 32.17], [-4.85, -0.74, 31.82], [-3.08, 1.22, 31.26], [-8.17, -0.76, 31.3], [-2.57, -7.66, 31.09], [-2.67, -3.77, 30.19], [-3.6, -6.4, 29.83], [-2.36, -1.96, 30.03], [-0.92, 0.28, 28.58], [-2.37, 0.29, 27.13], [-8.44, -1.52, 28.76], [-5.8, -1.89, 27.73], [-4.33, -6.36, 28.01], [-3.87, -8.18, 27.99], [-2.35, -6.11, 26.57], [-1.92, -8.93, 26.14], [-0.83, -5.16, 27.18]], "relaxed_positions_A": [[-6.9, 1.09, 7.43], [-4.18, -1.1, 7.42], [-2.78, -0.0, 8.46], [-4.39, -2.52, 8.22], [-8.06, 2.24, 9.16], [-3.05, -2.23, 9.18], [-1.91, -4.62, 9.86], [-1.33, -0.41, 9.87], [-1.62, -2.52, 10.69], [-5.55, 0.0, 10.72], [-3.37, -3.68, 11.58], [-7.72, 3.68, 11.57], [-2.63, -1.37, 12.17], [-0.6, -3.68, 12.17], [-4.39, -2.52, 13.04], [-2.77, 0.0, 13.04], [-4.08, -0.44, 13.9], [-7.02, 0.44, 13.9], [-0.31, -2.08, 14.51], [-2.92, -2.96, 14.51], [-5.55, 0.0, 15.37], [-1.62, -2.52, 15.37], [-1.76, -1.15, 16.24], [-1.47, -3.89, 16.24], [-6.56, 1.15, 16.85], [-4.54, -1.15, 16.85], [-0.46, -5.04, 17.71], [-4.39, -2.52, 17.71], [-8.01, 2.08, 18.57], [-3.09, -2.08, 18.57], [-1.93, -4.6, 19.18], [-1.3, -0.44, 19.18], [-1.62, -2.52, 20.05], [-5.55, 0.0, 20.05], [-3.38, -3.68, 20.91], [-7.71, 3.67, 20.9], [-2.64, -1.36, 21.52], [-0.62, -3.65, 21.54], [-4.37, -2.52, 22.4], [-2.8, -0.0, 22.39], [-4.13, -0.44, 23.22], [-7.03, 0.46, 23.21], [-0.23, -2.12, 23.9], [-2.9, -2.92, 23.86], [-3.3, -5.1, 24.8], [-1.57, -2.57, 24.72], [-1.59, -1.25, 25.66], [-1.5, -3.98, 25.52], [-2.27, -8.99, 7.43], [-6.5, 3.94, 7.42], [-6.01, -5.04, 8.46], [-6.71, 2.52, 8.22], [-3.43, -7.85, 9.16], [-5.36, 2.82, 9.18], [-4.23, 0.42, 9.86], [-4.56, -5.46, 9.87], [-4.85, -7.56, 10.69], [-0.0, 0.0, 10.72], [-5.68, 1.36, 11.58], [-3.09, -6.41, 11.57], [-5.87, -6.41, 12.17], [-2.91, 1.36, 12.17], [-6.71, 2.52, 13.04], [-6.01, -5.04, 13.04], [-7.31, -5.48, 13.9], [-1.47, 0.44, 13.9], [-3.55, -7.12, 14.51], [-5.24, 2.08, 14.51], [-7.86, 5.04, 15.37], [-3.93, 2.52, 15.37], [-5.0, -6.2, 16.24], [-3.79, 1.15, 16.24], [-1.93, -8.93, 16.85], [-6.85, 3.89, 16.85], [-2.77, 0.0, 17.71], [-6.71, 2.52, 17.71], [-3.38, -8.0, 18.57], [-5.4, 2.96, 18.57], [-4.24, 0.44, 19.18], [-4.54, -5.48, 19.18], [-3.93, 2.52, 20.05], [-7.86, 5.04, 20.05], [-5.7, 1.37, 20.9], [-3.09, -6.41, 20.9], [-5.84, -6.41, 21.51], [-2.93, 1.36, 21.53], [-6.68, 2.53, 22.36], [-5.98, -5.05, 22.39], [-7.29, -5.52, 23.22], [-1.48, 0.4, 23.25], [-3.53, -7.19, 23.88], [-5.21, 2.05, 23.87], [-5.68, 0.05, 24.67], [-3.87, 2.37, 24.77], [-4.86, -6.44, 25.75], [-3.75, 0.89, 25.48], [-4.59, -3.95, 7.43], [-1.87, -6.15, 7.42], [-0.46, -5.04, 8.46], [-2.08, -7.56, 8.22], [-5.74, -2.81, 9.16], [-0.73, -7.27, 9.18], [-7.46, -4.62, 9.86], [-6.88, -0.41, 9.87], [-7.17, -2.52, 10.69], [-3.23, -5.04, 10.72], [-1.05, -8.72, 11.58], [-5.41, -1.36, 11.57], [-8.18, -1.37, 12.17], [-6.15, -3.68, 12.17], [-2.08, -7.56, 13.04], [-8.32, 0.0, 13.04], [-1.76, -5.48, 13.9], [-4.7, -4.6, 13.9], [-5.86, -2.08, 14.51], [-8.47, -2.96, 14.51], [-3.23, -5.04, 15.37], [-7.16, -2.52, 15.37], [-7.31, -1.15, 16.24], [-7.02, -3.89, 16.24], [-4.24, -3.89, 16.85], [-2.22, -6.2, 16.85], [-6.01, -5.04, 17.71], [-2.08, -7.56, 17.71], [-5.7, -2.96, 18.57], [-0.77, -7.12, 18.57], [-7.48, -4.6, 19.18], [-6.85, -0.44, 19.18], [-7.16, -2.52, 20.05], [-3.23, -5.04, 20.05], [-1.06, -8.72, 20.9], [-5.41, -1.37, 20.91], [-8.19, -1.34, 21.5], [-6.14, -3.67, 21.55], [-2.09, -7.56, 22.38], [-0.51, -5.03, 22.38], [-1.8, -5.48, 23.25], [-4.7, -4.63, 23.28], [-5.79, -2.08, 23.93], [-8.44, -2.94, 23.74], [-8.76, -5.04, 24.66], [-7.18, -2.53, 24.69], [-7.32, -1.09, 25.45], [-7.15, -3.92, 25.49], [-3.67, -5.27, 46.2], [-8.08, -4.88, 46.06], [-7.42, -0.82, 46.34], [-5.74, 1.34, 45.84], [-7.58, 1.05, 45.48], [-5.25, -5.17, 45.15], [-6.38, -2.7, 44.67], [-0.33, -0.4, 44.59], [-7.64, 2.84, 44.31], [-7.3, -5.15, 43.39], [-7.54, 0.25, 43.75], [-5.77, -4.09, 43.43], [-6.06, -0.25, 42.25], [-6.82, -2.85, 42.06], [-5.57, 1.56, 42.08], [-5.47, -6.08, 41.57], [-6.31, 3.37, 41.22], [-7.56, -0.34, 41.09], [-0.9, -2.99, 40.53], [-7.7, -3.13, 40.4], [-7.55, -4.98, 40.08], [-5.8, -3.05, 39.52], [-6.16, 2.54, 39.53], [-8.27, 0.65, 39.38], [-4.7, 1.91, 38.14], [-1.55, -3.3, 37.97], [-5.1, -6.37, 37.97], [-4.1, -3.97, 37.45], [-5.86, -4.57, 37.12], [-6.19, 1.8, 36.99], [-7.39, 4.19, 36.43], [-2.4, -3.5, 36.3], [-6.18, -2.84, 35.98], [-0.5, -3.43, 35.42], [-5.7, -5.4, 35.43], [-6.89, 2.79, 35.28], [-4.24, -6.03, 34.04], [-0.18, -1.16, 33.87], [-3.73, -4.23, 33.86], [-6.66, 0.7, 33.35], [-0.55, -4.95, 33.02], [-5.73, -6.15, 32.89], [-6.94, -3.75, 32.33], [-1.0, -1.33, 32.15], [-0.84, -3.21, 31.89], [-6.98, 3.76, 31.26], [-4.35, -3.34, 31.4], [-6.41, -5.16, 31.19], [-6.82, -1.2, 29.81], [-7.31, -4.17, 29.59], [-6.47, 0.55, 29.33], [-5.18, 3.01, 28.72], [-6.77, 2.4, 27.89], [-4.33, -3.8, 28.99], [-1.88, -3.99, 28.26], [-8.06, -4.08, 27.85], [-6.88, 4.21, 26.95], [-4.32, -3.91, 26.19], [-6.23, 1.47, 26.37], [-4.06, -2.61, 27.52], [-7.61, -2.75, 46.2], [-4.15, -7.4, 46.06], [-3.49, -3.34, 46.34], [-1.81, -1.18, 45.84], [-3.64, -1.47, 45.48], [-1.32, -7.69, 45.15], [-2.45, -5.22, 44.67], [-4.26, 2.12, 44.59], [-3.7, 0.32, 44.31], [-3.37, -7.67, 43.39], [-3.6, -2.28, 43.75], [-1.84, -6.61, 43.43], [-2.13, -2.77, 42.25], [-2.89, -5.37, 42.06], [-1.64, -0.96, 42.08], [-1.53, -8.6, 41.57], [-2.38, 0.85, 41.22], [-3.63, -2.86, 41.09], [-4.83, -0.47, 40.53], [-3.77, -5.65, 40.4], [-3.62, -7.5, 40.08], [-1.87, -5.57, 39.52], [-2.23, 0.02, 39.53], [-4.33, -1.87, 39.38], [-0.77, -0.61, 38.14], [-5.48, -0.78, 37.97], [-1.17, -8.89, 37.97], [-8.03, -1.45, 37.45], [-1.92, -7.09, 37.12], [-2.26, -0.72, 36.99], [-3.46, 1.67, 36.43], [-6.33, -0.98, 36.3], [-2.25, -5.36, 35.98], [-4.43, -0.91, 35.42], [-1.77, -7.92, 35.43], [-2.96, 0.27, 35.28], [-8.17, -3.51, 34.04], [-4.11, 1.36, 33.87], [-7.66, -1.71, 33.86], [-2.73, -1.82, 33.35], [-4.48, -2.43, 33.02], [-1.8, -8.67, 32.89], [-3.0, -6.27, 32.33], [-4.94, 1.14, 32.17], [-4.85, -0.71, 31.81], [-3.08, 1.24, 31.27], [-8.16, -0.72, 31.29], [-2.57, -7.65, 31.12], [-2.71, -3.75, 30.19], [-3.64, -6.38, 29.85], [-2.42, -1.96, 29.94], [-0.93, 0.25, 28.53], [-2.38, 0.28, 27.13], [-8.43, -1.5, 28.76], [-5.76, -1.86, 27.71], [-4.33, -6.37, 28.06], [-3.83, -8.17, 27.97], [-2.33, -6.12, 26.55], [-1.94, -8.95, 26.11], [-0.83, -5.17, 27.19]], "largest_force_eV_per_A": 0.222}, "notes_on_the_results": {"known_limit": "The crystals have begun to react or mix, which the values include, where atoms have lost at least half of their shortest bonds to their own crystal and are bonded to the other: 2 O of TeO₂ (from Te to Zr).", "warnings": ["The slab of TeO₂ carries a field, by which its levels are put 0.13 eV higher at the interface than in its middle. The values are less sure for that.", "The joined cell has rearranged, moving an atom of O in TeO₂ by 3.2 Å, and another search could end elsewhere."]}, "run_times": ["structure search with the learned potential PET-MAD and D3 (264 atoms): 948 s on 16 vCPUs (AMD EPYC).", "r²SCAN+rVV10 potentials and edges of a bulk crystal in our DFT code, 2 runs (12 atoms): 5 s each on 16 vCPUs (AMD EPYC).", "HSE06 band edges of a bulk crystal in our DFT code, 2 runs (12 atoms): 9 to 10 s each on 16 vCPUs (AMD EPYC).", "r²SCAN+rVV10 relaxation of a slab in our DFT code, 3 runs (120 to 264 atoms): 60 to 1,465 s each on 16 vCPUs (AMD EPYC, Intel Xeon).", "r²SCAN+rVV10 single point of a slab in our DFT code (264 atoms): 314 s on 60 vCPUs (AMD EPYC).", "r²SCAN+rVV10 single point of a slab in our DFT code, 2 runs (120 to 144 atoms): 127 to 166 s each on 16 vCPUs (AMD EPYC, Intel Xeon)."]}